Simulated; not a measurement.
{"property": "how strain changes a point defect's energies", "host": "rhombohedral LaAlO3", "formula": "LaAlO3", "defect": "a vacancy of La paired with a vacancy of O", "symbol": "v_La–v_O", "method": "Plane-wave PAW DFT, in a supercell of 160 sites with one k-point away from Γ, Gaussian smearing of 0.01 eV and no symmetry, at 0 K and without vibrations, dispersion or spin–orbit coupling. Each charge starts from its own lowest site, structure and spin, which a search of many sites, rebonded shapes and random moves had found in r²SCAN and HSE06, without strain and with an older build. At the charge +1 the start is instead a lower state that another HSE06 run had found. HSE06 relaxed the atoms to 0.005 eV/Å without strain, and to 0.01 at each strain of the series. DD-r²SCAN, r²SCAN and HSEsol each moved the atoms again, without strain. Each method has its own lattice and elastic constants, and its cutoff's middle is 510 eV in HSE06, 570 eV in DD-r²SCAN, 570 eV in r²SCAN and 570 eV in HSEsol. DD-r²SCAN is a dielectric-dependent global hybrid on r²SCAN, whose 22.6% of exact exchange is the inverse of r²SCAN's optical permittivity. Each relaxed cell was searched for lower electronic states, with an open shell's net spin held. A strained one starts from the unstrained structure and magnetic order, so another form may come lower under strain. Dipoles come from the stress less the perfect supercell's, averaged over the defect's own symmetry. Charged formation energies have Kumagai and Oba's correction, with r²SCAN's static permittivity and its slope in the strain. Their dipoles take the band edge's own slope, in place of the program's estimated offset.", "known_error": "Against measurements, and as a share of their mean size, HSE06 missed the volumes of 12 dopants in Si, Ge, GaAs and diamond by 20% on average, the pressure shifts of 16 levels in Si, Ge, GaAs and InP by 19%, and the traceless dipoles of 6 defects in Si and diamond by 26%, with every clear sign right. Most of those levels' shifts are largely the band's own. No other host was checked, and so no oxide or nitride.", "definitions": "Strain and stress are positive in tension. The conventional cell's a lies along x and its b in the plane of x and y, and tensors are listed as xx, yy, zz, yz, xz and xy. The elastic dipole is minus the formation energy's slope in the strain, with the atoms' chemical potentials fixed. The relaxation volume is that energy's slope in the pressure, where 1 Å³ is 6.24 meV/GPa. It's the crystal's change of volume at a fixed number of sites. An atom's listed neighbours are only its nearest, and may leave out bonds that are over about a tenth longer. So these volumes and the series leave out the new site that a vacancy's atom may take elsewhere, which its formation volume and enthalpy would include. A charged defect's values depend on where its electrons go, and have the Fermi level tied to the valence band's top unless they name the conduction band. Where a strain splits either edge, dipoles and slopes take its mean, while the series takes the highest valence state and the lowest conduction one. Under biaxial strain the crystal is a film on the named plane with a free face, and under uniaxial stress a bar along the named direction with free sides, both by linear elasticity. Slopes are for the printed orientation under each equivalent plane or direction. The series takes at each sign the one that lowers the energy most, as if the defect could turn. Each charge is oriented and turned by itself, so the difference of two charges' printed slopes needn't be a level's. The values hold only for the printed form and its copies under the host's symmetry. Any form on an unlike site or along an unlike bond wasn't strained, though it can lie close in energy and have slopes of the other sign.", "notes": ["This host's stress is far from linear in a strain of 1%, so its elastic constants, and the volumes and slopes that rest on them, are rough.", "By the search and further runs it can also take the charge -3 and -2, at which it wasn't strained.", "All the methods share a supercell and k-point that needn't have the host's symmetry. Where an unpaired electron has nearly equal orbitals to choose from, that can pick one or turn the dipole.", "In HSE06 even the far atoms around the charge +1 moved by a mean 0.11 Å, so its dipole probably depends on the supercell.", "The series has no value for the charge +1 at a biaxial strain of -2%, since the whole supercell distorted, so the strained host may not be stable around it.", "r²SCAN has no value for the charge 0, since its spin was shared out differently.", "At a uniaxial strain of +1% in HSE06, the charge 0 may have changed its form, as its energy is 16 meV higher than the stresses account for.", "The series has no value for the charge 0 at a biaxial strain of -2%, since the whole supercell distorted, so the strained host may not be stable around it.", "At a uniaxial strain of +1% in HSE06, the charge -1 may have changed its form, as its energy is 17 meV higher than the stresses account for.", "The series has no value for the charge -1 at a biaxial strain of -2%, since the whole supercell distorted, so the strained host may not be stable around it."], "host_crystal": {"space_group": "R-3c", "a_b_c_Å": {"HSE06": [5.359, 5.359, 13.07], "DD-r²SCAN": [5.341, 5.341, 13.046], "r²SCAN": [5.369, 5.369, 13.111], "HSEsol": [5.32, 5.32, 12.979]}, "volume_per_atom_Å3": {"HSE06": 10.83, "DD-r²SCAN": 10.74, "r²SCAN": 10.91, "HSEsol": 10.6}, "bulk_modulus_GPa": {"HSE06": 200, "DD-r²SCAN": 211, "r²SCAN": 200, "HSEsol": 211}, "elastic_constants_in_HSE06_GPa": {"C11": 333, "C12": 166, "C13": 95, "C14": 47, "C24": -47, "C33": 425, "C44": 115, "C56": 47, "C66": 83}, "band_gap_eV": {"HSE06": 5.46, "DD-r²SCAN": 6.22, "r²SCAN": 4.39, "HSEsol": 5.35}, "gap_under_pressure_meV_per_GPa": {"HSE06": -9.1, "DD-r²SCAN": -8.3, "r²SCAN": -5.9, "HSEsol": -11.1}, "dipole_to_add_per_unit_charge_for_the_conduction_band_in_HSE06_eV": [-3.9, -3.9, 2.6, 0.0, 0.0, 0.0]}, "states": [{"charge": 1, "net_spin_μB": 0, "structure_in_HSE06": {"point_group_within_0.1_Å": "1", "in_words": "One O lies between the sites, with 1 O at 1.47 Å and 1 Al at 1.78 Å. A site of La, which in the perfect crystal has 12 neighbours at a mean 2.68 Å, is empty, with 10 O at 2.66 to 2.88 Å from its middle. A site of O, which in the perfect crystal has 6 neighbours at a mean 2.42 Å, is empty, with 2 Al at 2.08 to 2.10 Å and 3 La at 2.63 to 2.79 Å from its middle. A site of O, which in the perfect crystal has 6 neighbours at a mean 2.42 Å, is empty, with 2 Al at 2.08 to 2.15 Å, 2 La at 2.77 to 2.79 Å and 1 La at 2.98 Å from its middle. The host's other largest moves are O by 0.41 Å, O by 0.41 Å, Al by 0.35 Å and O by 0.32 Å.", "nearest_atoms_Å": ["O -0.19 0.08 -0.62", "O 0.02 -0.09 -2.07", "Al -1.52 -1.03 -1.00", "Al -1.21 2.36 1.41", "Al 1.57 -2.49 1.41", "O -2.61 1.31 2.12", "O -2.33 -1.52 0.46", "O 1.41 -1.00 2.49", "La -4.05 0.73 0.21", "O 2.76 1.47 2.38", "O 2.88 -1.72 0.34", "O 1.43 2.25 -2.00", "O -0.06 1.36 2.45", "La -1.15 2.29 -2.00", "La 1.55 -2.39 -2.02", "O 2.76 -0.24 -2.05", "La -1.21 -0.84 2.54", "O 0.11 3.11 0.35", "O 4.24 0.73 0.13", "O 2.90 3.17 0.18"]}, "Bader_charges_and_volumes_in_HSE06": "O -0.82 e and 15.6 Å³; the perfect host's Al +2.59 e and 3.1 Å³; the perfect host's La +2.19 e and 16.3 Å³; the perfect host's O -1.59 e and 11.6 Å³", "elastic_dipole_eV": {"HSE06": [-3.3, -0.6, 14.9, 0.2, 4.1, 5.4], "DD-r²SCAN": [-0.4, -1.0, 11.2, 0.7, 3.2, 3.4], "r²SCAN": [-1.4, -1.0, 11.0, 0.6, 3.5, 3.8], "HSEsol": [-3.1, -0.2, 13.7, 0.3, 3.8, 5.1]}, "relaxation_volume_Å3": {"HSE06": 2.7, "DD-r²SCAN": 2.3, "r²SCAN": 2.1, "HSEsol": 2.4}, "relaxation_volume_with_the_Fermi_level_at_the_conduction_band_Å3": {"HSE06": 1.3, "DD-r²SCAN": 1.0, "r²SCAN": 1.2, "HSEsol": 0.6}, "slopes_of_the_formation_energy": {"meV_per_%_of_biaxial_strain": {"(0 0 1)": {"HSE06": 105, "DD-r²SCAN": 64, "r²SCAN": 73, "HSEsol": 96}}, "meV_per_%_of_strain_under_uniaxial_stress": {"[1 0 0]": {"HSE06": 46, "DD-r²SCAN": 15, "r²SCAN": 23, "HSEsol": 43}, "[1 1 0]": {"HSE06": -39, "DD-r²SCAN": -13, "r²SCAN": -18, "HSEsol": -43}, "[0 1 0]": {"HSE06": 63, "DD-r²SCAN": 43, "r²SCAN": 45, "HSEsol": 52}}}}, {"charge": 0, "net_spin_μB": 1, "structure_in_HSE06": {"point_group_within_0.04_Å": "1", "in_words": "A site of La, which in the perfect crystal has 12 neighbours at a mean 2.68 Å, is empty, with 1 O at 2.50 Å and 10 O at 2.70 to 2.91 Å from its middle. A site of O, which in the perfect crystal has 6 neighbours at a mean 2.42 Å, is empty, with 2 Al at 2.09 to 2.10 Å, 2 La at 2.74 to 2.75 Å and 1 La at 2.93 Å from its middle. The largest moments, in μB, are 0.70 on O.", "nearest_atoms_Å": ["Al 1.42 1.71 1.20", "Al 1.42 -1.71 -1.20", "O -2.52 2.15 -0.03", "O 0.12 -0.90 -2.23", "O 0.19 2.44 0.02", "O 0.10 0.94 2.24", "O 0.19 -2.46 -0.05", "O -2.62 -2.34 0.02", "La 1.38 1.58 -2.23", "O -2.70 -0.68 -2.23", "O -2.70 0.70 2.24", "La 1.35 -1.60 2.23", "O -1.09 -1.61 2.26", "O -1.07 1.63 -2.29", "O -4.17 -0.02 0.03", "La 4.17 0.00 0.01"]}, "elastic_dipole_eV": {"HSE06": [-0.6, -2.9, 1.2, 0.1, 1.1, -1.7], "DD-r²SCAN": [-0.1, -1.8, 0.6, -0.1, 1.1, -1.8], "HSEsol": [-0.1, -3.2, 1.2, 0.0, 1.3, -1.9]}, "relaxation_volume_Å3": {"HSE06": -0.7, "DD-r²SCAN": -0.4, "HSEsol": -0.6}, "slopes_of_the_formation_energy": {"meV_per_%_of_biaxial_strain": {"(0 0 1)": {"HSE06": 41, "DD-r²SCAN": 22, "HSEsol": 38}}, "meV_per_%_of_strain_under_uniaxial_stress": {"[1 0 0]": {"HSE06": -9, "DD-r²SCAN": -9, "HSEsol": -18}, "[1 1 0]": {"HSE06": 47, "DD-r²SCAN": 42, "HSEsol": 54}, "[0 1 0]": {"HSE06": -11, "DD-r²SCAN": -17, "HSEsol": -15}}}}, {"charge": -1, "net_spin_μB": 0, "structure_in_HSE06": {"point_group_within_0.1_Å": "2", "in_words": "A site of La, which in the perfect crystal has 12 neighbours at a mean 2.68 Å, is empty, with 11 O at 2.71 to 2.91 Å from its middle. A site of O, which in the perfect crystal has 6 neighbours at a mean 2.42 Å, is empty, with 2 Al at 2.10 Å, 2 La at 2.74 to 2.75 Å and 1 La at 2.92 Å from its middle.", "nearest_atoms_Å": ["Al 1.43 -1.71 -1.20", "Al 1.43 1.71 1.20", "O 0.13 0.91 2.25", "O 0.13 -0.91 -2.25", "O 0.17 2.45 0.07", "O 0.17 -2.46 -0.07", "O -2.67 0.70 2.23", "O -2.67 -0.70 -2.23", "O -2.64 -2.33 0.05", "O -2.64 2.33 -0.05", "La 1.36 1.59 -2.23", "La 1.36 -1.59 2.23", "O -1.07 -1.61 2.27", "O -1.07 1.62 -2.27", "O -4.17 0.00 0.00", "La 4.16 0.00 0.00"]}, "elastic_dipole_eV": {"HSE06": [0.0, -7.5, 4.3, -0.4, 0.0, 0.0], "DD-r²SCAN": [0.1, -6.5, 3.1, -0.5, 0.0, 0.0], "r²SCAN": [-0.3, -7.1, 2.9, -0.5, 0.0, 0.0], "HSEsol": [0.7, -7.6, 4.3, -0.7, 0.0, 0.0]}, "relaxation_volume_Å3": {"HSE06": -0.9, "DD-r²SCAN": -0.9, "r²SCAN": -1.3, "HSEsol": -0.8}, "relaxation_volume_with_the_Fermi_level_at_the_conduction_band_Å3": {"HSE06": 0.5, "DD-r²SCAN": 0.4, "r²SCAN": -0.3, "HSEsol": 1.0}, "slopes_of_the_formation_energy": {"meV_per_%_of_biaxial_strain": {"(0 0 1)": {"HSE06": 94, "DD-r²SCAN": 78, "r²SCAN": 87, "HSEsol": 89}}, "meV_per_%_of_strain_under_uniaxial_stress": {"[1 0 0]": {"HSE06": -41, "DD-r²SCAN": -35, "r²SCAN": -37, "HSEsol": -56}, "[1 1 0], [0 1 0]": {"HSE06": 52, "DD-r²SCAN": 45, "r²SCAN": 48, "HSEsol": 53}}}}], "levels": [{"transition": "(+1/0)", "notes": ["In HSE06 the two levels of the charge 0 are in reverse order, so it's only metastable."], "above_the_valence_band_eV": {"HSE06": 0.55, "DD-r²SCAN": 0.79, "HSEsol": 0.52}, "growth_of_its_distance_from_the_valence_band_meV_per_GPa": {"HSE06": -21, "DD-r²SCAN": -17, "HSEsol": -18}, "growth_of_its_distance_from_the_conduction_band_meV_per_GPa": {"HSE06": 12, "DD-r²SCAN": 8, "HSEsol": 7}}, {"transition": "(0/-1)", "notes": ["In HSE06 the two levels of the charge 0 are in reverse order, so it's only metastable."], "above_the_valence_band_eV": {"HSE06": 0.52, "DD-r²SCAN": 0.98, "HSEsol": 0.46}, "growth_of_its_distance_from_the_valence_band_meV_per_GPa": {"HSE06": -2, "DD-r²SCAN": -3, "HSEsol": -1}, "growth_of_its_distance_from_the_conduction_band_meV_per_GPa": {"HSE06": -7, "DD-r²SCAN": -5, "HSEsol": -10}}], "agreement_of_the_methods": "Each of the defect's volumes and slopes has 3 to 4 methods. Of the 18 that aren't close to zero, they differ on the sign of 1 (the volume of the charge -1 at the conduction band), and their range is a median 39% of the largest size. They agree on the order of the charges' volumes.", "series_in_HSE06": {"hydrostatic_pressure": {"volume_change_%": [-1.5, 0.0, 1.5], "pressure_GPa": [3.1, 0.0, -2.89], "band_gap_eV": [5.426, 5.456, 5.486], "charge_+1": {"change_in_formation_energy_meV": [39, 0, -64], "the_same_at_the_conduction_band_meV": [9, 0, -34], "mean_distance_from_an_empty_site_of_La_to_its_neighbours_less_any_that_has_left_its_site_Å": [2.759, 2.78, 2.802], "mean_distance_from_an_empty_site_of_O_to_its_neighbours_less_any_that_has_left_its_site_Å": [2.49, 2.51, 2.53]}, "charge_0": {"change_in_formation_energy_meV": [-19, 0, 5], "mean_distance_from_an_empty_site_of_La_to_its_neighbours_Å": [2.747, 2.768, 2.788], "mean_distance_from_an_empty_site_of_O_to_its_neighbours_Å": [2.5, 2.52, 2.541]}, "charge_-1": {"change_in_formation_energy_meV": [-25, 0, 12], "mean_distance_from_an_empty_site_of_La_to_its_neighbours_Å": [2.766, 2.786, 2.807], "mean_distance_from_an_empty_site_of_O_to_its_neighbours_Å": [2.501, 2.521, 2.542]}, "(+1/0)_above_the_valence_band_eV": [0.488, 0.546, 0.615], "(0/-1)_above_the_valence_band_eV": [0.513, 0.52, 0.526], "notes": ["At 0 and +1.5%, the two levels of the charge 0 are in reverse order, so it isn't stable at any Fermi level there."]}, "biaxial_strain_on_(0 0 1)": {"strain_%": [-2.0, -1.0, 0.0, 1.0, 2.0], "stress_GPa": [-9.81, -4.72, 0.0, 4.4, 8.5], "volume_change_per_unit_strain": 1.55, "band_gap_eV": [5.244, 5.36, 5.456, 5.516, 5.526], "rise_of_the_valence_top_beyond_its_mean_slope_meV": [13, 3, 0, 23, 87], "charge_+1": {"change_in_formation_energy_meV": [null, -131, 0, 59, 48], "the_same_at_the_conduction_band_meV": [null, -227, 0, 119, 118], "mean_distance_from_an_empty_site_of_La_to_its_neighbours_less_any_that_has_left_its_site_Å": [null, 2.766, 2.78, 2.792, 2.807], "mean_distance_from_an_empty_site_of_O_to_its_neighbours_less_any_that_has_left_its_site_Å": [null, 2.492, 2.51, 2.529, 2.547]}, "charge_0": {"change_in_formation_energy_meV": [null, -70, 0, 18, -3], "mean_distance_from_an_empty_site_of_La_to_its_neighbours_Å": [null, 2.748, 2.768, 2.788, 2.809], "mean_distance_from_an_empty_site_of_O_to_its_neighbours_Å": [null, 2.499, 2.52, 2.542, 2.563]}, "charge_-1": {"change_in_formation_energy_meV": [null, -144, 0, 36, -17], "mean_distance_from_an_empty_site_of_La_to_its_neighbours_Å": [null, 2.766, 2.786, 2.806, 2.826], "mean_distance_from_an_empty_site_of_O_to_its_neighbours_Å": [null, 2.5, 2.521, 2.542, 2.563]}, "(+1/0)_above_the_valence_band_eV": [null, 0.607, 0.546, 0.506, 0.495], "(0/-1)_above_the_valence_band_eV": [null, 0.446, 0.52, 0.537, 0.505], "notes": ["At -1% and 0, the two levels of the charge 0 are in reverse order, so it isn't stable at any Fermi level there."]}, "uniaxial_stress_along_[1 0 0]_unless_another_is_named": {"strain_%": [-1.0, 0.0, 1.0], "stress_GPa": [-2.82, 0.0, 3.0], "volume_change_per_unit_strain": 0.34, "band_gap_eV": [4.99, 5.456, 5.163], "rise_of_the_valence_top_beyond_its_mean_slope_meV": [78, 0, 32], "charge_+1": {"direction": ["[0 1 0]", null, "[1 1 0]"], "change_in_formation_energy_meV": [63, 0, 17], "the_same_at_the_conduction_band_meV": [-403, 0, -276], "mean_distance_from_an_empty_site_of_La_to_its_neighbours_less_any_that_has_left_its_site_Å": [2.773, 2.78, 2.78], "mean_distance_from_an_empty_site_of_O_to_its_neighbours_less_any_that_has_left_its_site_Å": [2.51, 2.51, 2.527]}, "charge_0": {"direction": ["[1 1 0]", null, "[0 1 0]"], "change_in_formation_energy_meV": [-16, 0, 15], "mean_distance_from_an_empty_site_of_La_to_its_neighbours_Å": [2.762, 2.768, 2.773], "mean_distance_from_an_empty_site_of_O_to_its_neighbours_Å": [2.518, 2.52, 2.513]}, "charge_-1": {"direction": ["[1 1 0]", null, "[1 0 0]"], "change_in_formation_energy_meV": [-91, 0, -23], "mean_distance_from_an_empty_site_of_La_to_its_neighbours_Å": [2.78, 2.786, 2.787], "mean_distance_from_an_empty_site_of_O_to_its_neighbours_Å": [2.519, 2.521, 2.535]}, "(+1/0)_above_the_valence_band_eV": [0.468, 0.546, 0.544], "(0/-1)_above_the_valence_band_eV": [0.444, 0.52, 0.482], "notes": ["At -1%, 0 and +1%, the two levels of the charge 0 are in reverse order, so it isn't stable at any Fermi level there."]}}, "run_times": ["HSE06 relaxation and search for lower states of the perfect supercell, in the DFT code (160 atoms): 37 s on one H200.", "HSE06 relaxation and search for lower states, in the DFT code, 3 runs (158 atoms): 31 to 38 s each on one H100.", "HSE06 relaxations and searches for lower states under strain of the perfect supercell, in the DFT code, 5 runs (160 atoms): 50 to 96 s each on one H200.", "HSE06 relaxations and searches for lower states under strain, in the DFT code, 3 runs (158 atoms): 201 to 256 s each on one H100.", "DD-r²SCAN relaxation and search for lower states of the perfect supercell, in the DFT code (160 atoms): 49 s on one H200.", "DD-r²SCAN relaxation and search for lower states, in the DFT code, 3 runs (158 atoms): 40 to 49 s each on one H100.", "r²SCAN relaxation and search for lower states of the perfect supercell, in the DFT code (160 atoms): 339 s on 8 vCPUs (AMD EPYC).", "r²SCAN relaxation and search for lower states, in the DFT code, 3 runs (158 atoms): 347 to 1,687 s each on 8 vCPUs (Intel Xeon).", "HSEsol relaxation and search for lower states of the perfect supercell, in the DFT code (160 atoms): 37 s on one H200.", "HSEsol relaxation and search for lower states, in the DFT code, 3 runs (158 atoms): 40 to 55 s each on one H100."]}